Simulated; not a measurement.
{"formula": "TcRh6Sn", "space_group": "P4/mmm", "property": "plasma frequency and Fermi velocity", "method": {"name": "r²SCAN", "program": "The DFT code and BoltzTraP2 26.3.1", "known_error": "In our tests on 28 metals, its plasma frequencies missed the measured ones by 13% in the median and were mostly too high, most of all in the magnets Fe and FeSn, at 1.7 and 2.6 times the measured."}, "notes": ["BoltzTraP2 interpolated the bands from 405 irreducible k-points. The sums over the Fermi surface are at 300 K, without spin–orbit coupling. The plasma frequency is Drude's, unscreened. All electrons are taken to have one mean free path λ, which isn't calculated. Correlations that make electrons heavier are left out."], "structure": {"cell": {"a": 3.852, "c": 7.775}, "sites": [["Tc", "1a", 0, 0, 0], ["Rh", "1c", 0.5, 0.5, 0], ["Rh", "1d", 0.5, 0.5, 0.5], ["Rh", "4i", 0, 0.5, 0.2357], ["Sn", "1b", 0, 0, 0.5]], "relaxed_in": "r²SCAN", "starting_structure": "a guess, made by putting other elements into another crystal's structure, and relaxing or resizing it with learned potentials"}, "values": {"plasma_frequency_eV": 4.79, "rms_fermi_velocity_1e5_m_per_s": 4.42, "resistivity_times_mean_free_path_1e-16_ohm_m2": 9.87, "lowest_plasma_frequency_eV": 3.52, "highest_plasma_frequency_eV": 5.32, "resistivity_times_mean_free_path_along_best_axis_1e-16_ohm_m2": 8.0, "resistivity_times_mean_free_path_along_worst_axis_1e-16_ohm_m2": 18.5}, "ground_state": {"method": "r²SCAN", "program": "dft", "energy_above_hull_meV_per_atom": 0, "magnetic_order": "none"}, "notes_on_the_results": {"notes": ["The plasma frequency is 5.32 eV in the ab plane and 3.52 along c, with a root mean square of 4.79. On their own k-mesh, these sums have 0.65 states per eV and atom at the Fermi level.", "The resistivity times λ is 8.00 × 10⁻¹⁶ Ω m² in the ab plane and 18.5 along c, with a harmonic mean of 9.87."]}, "run_times": {"this_property": ["r²SCAN single point with band energies, 2 runs (8 atoms, 384 k-points): 15 s (bands at 72 k-points) and 17 s (bands at 175 k-points) on 4 vCPUs (Intel Xeon).", "r²SCAN single point with band energies, 3 runs (8 atoms, 384 k-points): from 5 s (bands at 405 k-points) to 21 s (bands at 320 k-points) on 16 vCPUs, summing to 43 s.", "BoltzTraP2, band interpolation and Boltzmann transport, 3 runs (8 atoms, 9 bands): from 4 s (72 irreducible k-points) to 8 s (405 irreducible k-points) on 4 vCPUs (AMD EPYC), summing to 17 s.", "Together these used 15 vCPU-minutes."]}}